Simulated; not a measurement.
{"formula": "Ba(PF6)F", "space_group": "P-1", "property": "effective masses", "method": {"name": "r²SCAN without spin–orbit coupling or phonons, as the bare bands' conductivity masses, averaged over each edge's carriers at 300 K", "program": "The DFT code and BoltzTraP2 26.3.1", "known_error": "We have no test on bands as narrow as its holes', whose masses depend strongly on the functional, and whose real carriers often hop as small polarons, while in our tests the electrons' masses of 12 semiconductors were 8% off HSE06's."}, "notes": ["A carrier's mass is the harmonic mean over directions.", "The distance to the next band is the least at one k-point, among the states within 0.1 eV of the edge.", "Values are capped at 50 mₑ. A heavier mass is only rough, and the interpolation's noise can make it far too light.", "The remaining notes are on the crystal's structure and ground state.", "The gap of a halide in r²SCAN is typically 25 to 35% too narrow, by our tests."], "values": {"electron_mass_mₑ": 0.63, "electron_masses_by_direction_mₑ": {"at 19° from b": 0.51, "at 17° from [1−1−1]": 0.68, "at 28° from [111]": 0.73}, "electron_density_of_states_mass_mₑ": 0.63, "effective_density_of_conduction_states_at_300_K_per_cm3": 1.2e+19, "conduction_bottom_at": "Γ", "distance_to_the_next_conduction_band_eV": 0.99, "hole_mass_mₑ": 3.7, "hole_masses_by_direction_mₑ": {"along a": 1.2, "at 4° from b": "over 50", "at 4° from the normal to the ab plane": "over 50"}, "hole_density_of_states_mass_mₑ": 11, "effective_density_of_valence_states_at_300_K_per_cm3": 9.4e+20, "valence_top_at": "Γ", "distance_to_the_next_valence_band_eV": 0.19}, "structure": {"cell": {"a": 4.705, "b": 7.306, "c": 7.516, "alpha": 106.23, "beta": 102.12, "gamma": 90.3}, "sites": [["Ba", "2i", 0.1691, 0.3317, 0.2772], ["P", "2i", 0.3576, 0.1907, 0.7951], ["F", "2i", 0.1096, 0.0691, 0.8459], ["F", "2i", 0.1492, 0.1808, 0.5941], ["F", "2i", 0.2149, 0.386, 0.8942], ["F", "2i", 0.2837, 0.5905, 0.5946], ["F", "2i", 0.3951, 0.6865, 0.2478], ["F", "2i", 0.4367, 0.7954, 0.9973], ["F", "2i", 0.5048, 0.0045, 0.2964]], "relaxed_in": "r²SCAN", "starting_structure": "a guess, made by putting other elements into another crystal's structure, and relaxing or resizing it with learned potentials"}, "ground_state": {"method": "r²SCAN", "program": "dft", "energy_above_hull_meV_per_atom": 0, "magnetic_order": "none"}, "notes_on_the_results": {"notes": ["Holes, whose edge lies at Γ: 1.25 mₑ along a, 4000 at 4° from b and 14000 at 4° from the normal to the ab plane, with a harmonic mean of 3.75. Their density-of-states mass, with all bands and valleys, is 11.2 mₑ. At the edge's own wavevector, the next band lies 0.30 eV lower. Among the states within 0.1 eV of the edge, that vertical distance falls to about 0.19 eV."]}, "run_times": {"this_property": ["r²SCAN single point with band energies, 5 runs (18 atoms, 45 k-points): from 9 s (bands at 122 k-points) to 16 s (bands at 320 k-points) on 16 vCPUs (AMD EPYC), summing to 59 s.", "BoltzTraP2, band interpolation and Boltzmann transport (18 atoms, 5 bands, 655 irreducible k-points): 9 s on 4 vCPUs (Intel Xeon).", "Together these used 16 vCPU-minutes."]}}